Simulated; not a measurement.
{"formula": "SrLa3Rh4O12", "space_group": "Pm", "property": "Bader charges", "method": {"name": "r²SCAN, with Bader's analysis of the density", "program": "our DFT code", "known_error": "In our tests on over 100 crystals, our DFT code's and VASP's mean charges of an element differed by 0.01 e in the median, and by about 0.3 e at most, in perchlorates, where our DFT code's match a calculation with all the electrons."}, "notes": ["A Bader charge is not an oxidation state: in a salt it's usually smaller, and in an alloy it also counts how the atoms share the space.", "Our own script averages the atoms' charges, and gives any maximum of the density on a bond between two like atoms of a non-metal or metalloid to those atoms.", "Electrons between the atoms, as in an electride, count as an atom's unless the density has a maximum there.", "The remaining notes are on the crystal's structure and ground state.", "Without a U, r²SCAN can turn an insulating oxide or halide with moments into a metal.", "r²SCAN can give a metal moments that are too large, or that the real one lacks, and can choose the wrong order."], "caution": "The crystal's structure or ground state is in some doubt; see the notes after the results.", "values": {"mean_charges_e": {"Sr": 1.62, "La": 2.16, "Rh": 1.39, "O": -1.14}, "mean_basin_volumes_Å3": {"Sr": 15.2, "La": 17.1, "Rh": 11.5, "O": 11.4}}, "structure": {"cell": {"a": 5.529, "b": 7.868, "c": 5.715, "beta": 90}, "sites": [["Sr", "1a", 0.002, 0, -0.0019], ["La", "1a", 0.4745, 0, 0.4967], ["La", "1b", 0.502, 0.5, 0.6037], ["La", "1b", 0.9769, 0.5, 0.1054], ["Rh", "2c", 0.4887, 0.2486, 0.0513], ["Rh", "2c", 0.9902, 0.2484, 0.5531], ["O", "1a", 0.5731, 0, 0.0831], ["O", "1a", 0.8961, 0, 0.5712], ["O", "1b", 0.0776, 0.5, 0.5284], ["O", "1b", 0.4008, 0.5, 0.0269], ["O", "2c", 0.1899, 0.2085, 0.256], ["O", "2c", 0.2971, 0.2097, 0.7483], ["O", "2c", 0.691, 0.2979, 0.3467], ["O", "2c", 0.7853, 0.3001, 0.8451]], "relaxed_in": "r²SCAN", "starting_structure": "a guess, made by putting other elements into another crystal's structure, and relaxing or resizing it with learned potentials"}, "ground_state": {"method": "r²SCAN", "program": "our DFT code", "energy_above_hull_meV_per_atom": 0, "magnetic_order": "ferromagnetic", "kind_of_order_is_decided_in_this_method": false}, "notes_on_the_results": {"notes": ["The remaining notes are on the crystal's structure and ground state.", "The magnetic order is undecided, since the lowest states are too close to rank with confidence.", "The ground state's Fermi level lies about 0.3 eV below a gap of about 0.6 eV, with 1 hole between them for every 20 atoms."]}, "run_times": {"this_property": ["Our DFT code, r²SCAN single point with Bader charges (20 atoms, 350 k-points, spin-polarised): 2.5 min on 16 vCPUs (AMD EPYC)."]}}